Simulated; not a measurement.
{"formula": "MnFeGe", "space_group": "Pnma", "property": "Bader charges", "method": {"name": "r²SCAN, with Bader's analysis of the density", "program": "our DFT code", "known_error": "In our tests on over 100 crystals, our DFT code's and VASP's mean charges of an element differed by 0.01 e in the median, and by about 0.3 e at most, in perchlorates, where our DFT code's match a calculation with all the electrons."}, "notes": ["A Bader charge is not an oxidation state: in a salt it's usually smaller, and in an alloy it also counts how the atoms share the space.", "Our own script averages the atoms' charges, and gives any maximum of the density on a bond between two like atoms of a non-metal or metalloid to those atoms.", "Electrons between the atoms, as in an electride, count as an atom's unless the density has a maximum there.", "The remaining notes are on the crystal's structure and ground state.", "r²SCAN can give a metal moments that are too large, or that the real one lacks, and can choose the wrong order.", "r²SCAN's large moments on Mn made several metals' volumes over 5% too large in our tests."], "structure": {"cell": {"a": 6.561, "b": 3.181, "c": 7.658}, "sites": [["Mn", "4c", 0.057, 0.25, 0.1693], ["Fe", "4c", 0.1222, 0.25, 0.5738], ["Ge", "4c", 0.2449, 0.25, 0.8721]], "relaxed_in": "r²SCAN", "starting_structure": "a guess, made by putting other elements into another crystal's structure, and relaxing or resizing it with learned potentials"}, "values": {"mean_charges_e": {"Mn": 0.61, "Fe": 0.06, "Ge": -0.66}, "mean_basin_volumes_Å3": {"Mn": 11.7, "Fe": 12.1, "Ge": 16.2}}, "ground_state": {"method": "r²SCAN", "program": "our DFT code", "energy_above_hull_meV_per_atom": 0, "magnetic_order": "ferromagnetic"}, "run_times": {"this_property": ["Our DFT code, r²SCAN single point with Bader charges (12 atoms, 600 k-points, spin-polarised): 40 s on 16 vCPUs (AMD EPYC)."]}}